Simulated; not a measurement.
{"formula": "Mg17Ga12", "space_group": "I-43m", "property": "plasma frequency and Fermi velocity", "method": {"name": "r²SCAN", "program": "The DFT code and BoltzTraP2 26.3.1", "known_error": "In our tests on 28 metals, its plasma frequencies missed the measured ones by 13% in the median and were mostly too high, most of all in the magnets Fe and FeSn, at 1.7 and 2.6 times the measured."}, "notes": ["BoltzTraP2 interpolated the bands from 1925 irreducible k-points. The sums over the Fermi surface are at 300 K, without spin–orbit coupling. The plasma frequency is Drude's, unscreened. All electrons are taken to have one mean free path λ, which isn't calculated. Correlations that make electrons heavier are left out."], "values": {"plasma_frequency_eV": 3.99, "rms_fermi_velocity_1e5_m_per_s": 5.88, "resistivity_times_mean_free_path_1e-16_ohm_m2": 20.1}, "structure": {"cell": {"a": 10.376}, "sites": [["Mg", "2a", 0, 0, 0], ["Mg", "8c", 0.1695, 0.1695, 0.1695], ["Mg", "24g", 0.1464, 0.1464, 0.4613], ["Ga", "24g", 0.0902, 0.0902, 0.7207]], "relaxed_in": "r²SCAN", "starting_structure": "a guess, made by putting other elements into another crystal's structure, and relaxing or resizing it with learned potentials"}, "ground_state": {"method": "r²SCAN", "program": "dft", "energy_above_hull_meV_per_atom": 52, "magnetic_order": "none"}, "notes_on_the_results": {"notes": ["On their own k-mesh, these sums have 0.34 states per eV and atom at the Fermi level."]}, "run_times": {"this_property": ["r²SCAN single point with band energies, 14 runs (29 atoms, 5×5×5 k-mesh): from 20 s (bands at 16 k-points) to 7.5 min (bands at 962 k-points) on 16 vCPUs (Intel Xeon), summing to 55 min.", "BoltzTraP2, band interpolation and Boltzmann transport, 7 runs (29 atoms): from 5 s (8 bands, 16 irreducible k-points) to 54 s (10 bands, 1,925 irreducible k-points) on 4 vCPUs (AMD EPYC), summing to 1.7 min.", "Together these used 15 vCPU-hours."]}}